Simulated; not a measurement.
{"property": "wetting of a surface by a metal: the energies of its first pseudomorphic layers", "metal": "Al", "substrate": "Ta(110)", "series": ["Whole layers on Ta(110), by the metal", "Whole layers of Al, by the substrate"], "slab": "The slab was cut from the bulk crystal, and its lowest 2 atoms are held. Its cell has 8 atoms.", "method": "Plane-wave PAW DFT, with a dipole correction, a 17×15 k-mesh and 0.15 eV of Gaussian smearing, from which the energies are extrapolated to none. r²SCAN+rVV10 (cutoff 450 eV) chose the structures. PBEsol (420 eV), rev-vdW-DF2 (420 eV) and RPBE (420 eV) relaxed those again wherever they give a value, with no wider search. Each of these has its own lattice constant. In the DFT code each final energy had a search for lower electronic states with collinear spins, which doesn't try every magnetic order. There is no spin–orbit, zero-point or thermal term, and no vibrations were calculated. The free atom is in each method's lowest state, which needn't be the real atom's.", "search": "Each layer has one atom in the face's smallest cell. It was relaxed from each deep hollow of the best stack so far. Each method then relaxed the best again from a shifted start with no symmetry, while the other places may be saddles. The buried layer began as the first, with its atom and the substrate's top one swapped. The face's smallest cell allows nothing with a longer period, such as a slightly denser or looser layer, a dislocation, a ripple, or an alloy or antiferromagnetic order within a layer, any of which could lie lower. The clean face is unreconstructed too, which favours wetting where the real one reconstructs.", "definitions": "A layer's energy is the best stack's with it less the best without it, for each atom, over the unstrained bulk metal. If the first is negative, a whole layer is lower than large islands on this bare surface, so the metal wets it in equilibrium. If it's positive, this pseudomorphic layer alone doesn't wet.", "known_errors": "This method missed our own mark against measurements. In r²SCAN+rVV10 the first layer's sign gave the observed growth in 29 of 35 pairs, and wrongly said 'wets' in 1 and 'does not wet' in 5, while guessing that metals alone are wetted gets 29. Most of the latter misses are cobalt's. Real growth needn't be in equilibrium, and no nitride or carbide was among those pairs. On twelve of their own faces, metals' layers, which should be zero, were within 0.04 eV of it (about 1% of their cohesive energies). The smallest cell can hold a layer that isn't stable. Growing a stack layer by layer can miss a lower one. ", "layers'_energies_over_the_bulk_metal_eV": {"layer 1": {"r²SCAN+rVV10": -0.84, "PBEsol": -0.77, "rev-vdW-DF2": -0.76, "RPBE": -0.71}, "layer 2": {"r²SCAN+rVV10": -0.09, "PBEsol": -0.09, "rev-vdW-DF2": -0.11, "RPBE": -0.11}, "layer 3": {"r²SCAN+rVV10": 0.07, "PBEsol": 0.05, "rev-vdW-DF2": 0.04, "RPBE": 0.05}}, "agreement_on_the_sign": {"layer 1": "all 4 methods agree", "layer 2": "all 4 methods agree", "layer 3": "too close to tell, as a value is within 0.04 eV of zero"}, "first_layer's_change_of_the_surface_energy_J_per_m2": {"r²SCAN+rVV10": -1.76, "PBEsol": -1.62, "rev-vdW-DF2": -1.59, "RPBE": -1.44}, "first_layer's_binding_against_free_atoms_eV": {"r²SCAN+rVV10": 4.58, "PBEsol": 4.58, "rev-vdW-DF2": 4.11, "RPBE": 3.87}, "first_layer_buried_under_the_substrate's_top_layer_over_lying_on_it_eV": {"r²SCAN+rVV10": 0.72, "PBEsol": 0.71, "rev-vdW-DF2": 0.7, "RPBE": 0.62}, "free_atom's_unpaired_electrons": {"r²SCAN+rVV10": 1.0, "PBEsol": 1.0, "rev-vdW-DF2": 1.0, "RPBE": 1.0}, "bulk_metal_cohesive_energy_eV": {"r²SCAN+rVV10": 3.74, "PBEsol": 3.81, "rev-vdW-DF2": 3.35, "RPBE": 3.16}, "in_r²SCAN+rVV10": {"surface_cell_ang": [[2.853, 0.0], [1.902, 2.69]], "bulk_metal": "fcc, with a = 3.990 Å", "principal_strains_of_the_layers_percent": {"against its own fcc (111)": [16.8, -4.7], "against bcc (110) at the same volume per atom": [4.0, 4.0]}, "clean_slab": {"work_function_eV": 4.94}, "with 1 layer": {"neighbours_beneath_from_the_first_layer_up": ["2 Ta at 2.79 Å and 1 Ta at 3.00 Å"], "bader_charges_from_the_first_layer_up_e": [-0.03], "Hirshfeld_moments_from_the_first_layer_up_muB": [0.0], "work_function_eV": 4.37, "atoms_ang": ["Ta 0.000 0.000 2.000", "Ta 0.951 1.345 4.329", "Ta 0.001 -0.001 6.641", "Ta 0.952 1.344 8.978", "Ta 0.000 0.000 11.303", "Ta 0.953 1.344 13.642", "Ta 0.004 -0.003 15.967", "Ta 0.962 1.337 18.267", "Al 2.180 2.492 20.499"]}, "with 2 layers": {"neighbours_beneath_from_the_first_layer_up": ["2 Ta at 2.78 Å and 1 Ta at 2.98 Å", "2 Al at 2.82 Å and 1 Al at 2.85 Å"], "bader_charges_from_the_first_layer_up_e": [-0.05, 0.02], "Hirshfeld_moments_from_the_first_layer_up_muB": [0.0, 0.0], "work_function_eV": 4.44, "atoms_ang": ["Ta 0.000 0.000 2.000", "Ta 0.951 1.345 4.329", "Ta 0.000 0.000 6.640", "Ta 0.950 1.345 8.978", "Ta 0.000 -0.001 11.304", "Ta 0.953 1.342 13.645", "Ta 0.004 -0.004 15.967", "Ta 0.939 1.352 18.278", "Al 1.615 2.891 20.492", "Al 3.006 3.924 22.716"]}, "with 3 layers": {"neighbours_beneath_from_the_first_layer_up": ["2 Ta at 2.75 Å and 1 Ta at 3.02 Å", "1 Al at 2.77 Å and 2 Al at 2.79 Å", "1 Al at 2.75 Å and 2 Al at 2.89 Å"], "bader_charges_from_the_first_layer_up_e": [-0.03, -0.01, 0.04], "Hirshfeld_moments_from_the_first_layer_up_muB": [0.0, 0.0, 0.0], "work_function_eV": 4.22, "atoms_ang": ["Ta 0.000 0.000 2.000", "Ta 0.951 1.345 4.329", "Ta -0.001 0.001 6.640", "Ta 0.948 1.348 8.979", "Ta -0.002 0.002 11.305", "Ta 0.951 1.346 13.644", "Ta -0.003 0.004 15.967", "Ta 0.926 1.364 18.283", "Al 1.680 2.848 20.471", "Al 3.135 3.837 22.643", "Al 4.694 4.754 24.895"]}, "with the buried layer": {"top_atoms_ang": ["Ta 0.959 1.336 13.636", "Ta 0.008 -0.009 15.939", "Al 0.695 1.522 18.173", "Ta 2.002 2.616 20.360"]}}, "run_times": ["r²SCAN+rVV10 relaxation of a bulk metal in the DFT code, 2 runs (1 atoms): 7 to 12 s each on 8 vCPUs (AMD EPYC).", "r²SCAN+rVV10 relaxation of a clean slab (8 atoms): 150 s on 16 vCPUs (AMD EPYC).", "r²SCAN+rVV10 relaxation of whole layers, with the search for lower states, in the DFT code, 10 runs (9 to 11 atoms): 290 to 535 s each on 8 vCPUs (AMD EPYC).", "r²SCAN+rVV10 relaxation of whole layers from a shifted start, with no symmetry, in the DFT code, 4 runs (9 to 11 atoms): 43 to 173 s each on 8 vCPUs (AMD EPYC).", "PBEsol relaxation of a bulk metal in the DFT code, 2 runs (1 atoms): 5 to 8 s each on 8 vCPUs (AMD EPYC).", "PBEsol relaxation of a clean slab (8 atoms): 16 s on 16 vCPUs (AMD EPYC).", "PBEsol relaxation of whole layers, with the search for lower states, in the DFT code, 4 runs (9 to 11 atoms): 106 to 132 s each on 8 vCPUs (AMD EPYC).", "PBEsol relaxation of whole layers from a shifted start, with no symmetry, in the DFT code, 4 runs (9 to 11 atoms): 34 to 41 s each on 8 vCPUs (AMD EPYC).", "rev-vdW-DF2 relaxation of a bulk metal in the DFT code, 2 runs (1 atoms): 6 to 11 s each on 8 vCPUs (AMD EPYC).", "rev-vdW-DF2 relaxation of a clean slab (8 atoms): 24 s on 16 vCPUs (AMD EPYC).", "rev-vdW-DF2 relaxation of whole layers, with the search for lower states, in the DFT code, 4 runs (9 to 11 atoms): 106 to 148 s each on 8 vCPUs (AMD EPYC).", "rev-vdW-DF2 relaxation of whole layers from a shifted start, with no symmetry, in the DFT code, 4 runs (9 to 11 atoms): 37 to 46 s each on 8 vCPUs (AMD EPYC).", "RPBE relaxation of a bulk metal in the DFT code, 2 runs (1 atoms): 6 to 9 s each on 8 vCPUs (AMD EPYC).", "RPBE relaxation of a clean slab (8 atoms): 25 s on 16 vCPUs (AMD EPYC).", "RPBE relaxation of whole layers, with the search for lower states, in the DFT code, 4 runs (9 to 11 atoms): 110 to 364 s each on 8 vCPUs (AMD EPYC).", "RPBE relaxation of whole layers from a shifted start, with no symmetry, in the DFT code, 4 runs (9 to 11 atoms): 35 to 43 s each on 8 vCPUs (AMD EPYC).", "r²SCAN+rVV10 single point of a clean slab, with the search for lower states, in the DFT code (8 atoms): 138 s on 16 vCPUs (AMD EPYC).", "r²SCAN+rVV10 states of a free atom in the DFT code (1 atoms): 222 s on 8 vCPUs (AMD EPYC).", "PBEsol single point of a clean slab, with the search for lower states, in the DFT code (8 atoms): 59 s on 16 vCPUs (AMD EPYC).", "PBEsol states of a free atom in the DFT code (1 atoms): 65 s on 8 vCPUs (AMD EPYC).", "rev-vdW-DF2 single point of a clean slab, with the search for lower states, in the DFT code (8 atoms): 64 s on 16 vCPUs (AMD EPYC).", "rev-vdW-DF2 states of a free atom in the DFT code (1 atoms): 147 s on 8 vCPUs (AMD EPYC).", "RPBE single point of a clean slab, with the search for lower states, in the DFT code (8 atoms): 56 s on 16 vCPUs (AMD EPYC).", "RPBE states of a free atom in the DFT code (1 atoms): 41 s on 8 vCPUs (AMD EPYC)."]}